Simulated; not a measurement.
{"formula": "Ba2CeCu2Te5", "space_group": "C2/m", "property": "orbital make-up of the electronic states", "method": {"name": "r²SCAN+rVV10, with Löwdin's projections of the states", "program": "our DFT code", "known_error": "In our tests on 61 crystals, our DFT code and VASP agreed within 0.05 eV on a centre and 1 point on a share nine times in ten, but another choice of orbitals often changes a share by 10 to 60% of itself, and typically moves a centre by 0.1 eV, or by 0.3 for an early metal's d and 0.7 for a metal's p."}, "notes": ["Our DFT code projects the states on free atoms' orbitals, made orthogonal by Löwdin's method, and our own script averages over energy, so counts and shares are approximate.", "A shell's centre is the mean energy of the middle 80% of its filled states, over all its element's atoms, and its marks are the means around their 10% and 90% points. Its count includes its share of the bonds, so a formally empty shell has one too.", "Energies are from the Fermi level, and states are counted down to −12 eV, or −17 for Ba 5p, Ce 5d, Te 5s and Te 5p. A shell may have gaps between its marks, so its centre is a mean and needn't be a level. Weight in a distant band can pull a mark far out, and the centre too.", "Densities of states are of both spins, and are converged to about 5%, except beside narrow peaks and in dips. Those at the Fermi level are averaged over about 0.1 eV, so beside a steep edge they take in its tail.", "The rest of the states lies in shells that aren't named, such as most elements' outer s, or in no orbital, as between the atoms. Most metals' empty p shells aren't projected on, so their neighbours' counts and shares take in part of that weight.", "The empty d shell of Ba is projected on for the shares, and not for the counts.", "The d shells of Ba and Ce are wide enough to take in part of the neighbours' states, so their weight in the filled states and at the Fermi level can be too high.", "These states are calculated without spin–orbit coupling, which would split Ba 5p, Ce 4f and Te 5p.", "The remaining notes are on the crystal's structure and ground state.", "r²SCAN leaves the 4f electron of trivalent Ce at the Fermi level, which can make an insulator a metal. A partly filled 4f shell has several states in r²SCAN, and a calculation can end in one that is up to 0.1 eV per atom above the lowest.", "r²SCAN+rVV10 can give a metal moments that are too large, or that the real one lacks, and can choose the wrong order."], "structure": {"cell": {"a": 14.872, "b": 4.489, "c": 10.314, "beta": 114.68}, "sites": [["Ba", "4i", 0.1772, 0, 0.7023], ["Ce", "2a", 0, 0, 0], ["Cu", "4i", 0.4501, 0, 0.7171], ["Te", "2d", 0, 0.5, 0.5], ["Te", "4i", 0.1482, 0, 0.3224], ["Te", "4i", 0.3769, 0, 0.066]], "relaxed_in": "r²SCAN+rVV10", "starting_structure": "a guess, made by putting other elements into another crystal's structure, and relaxing or resizing it with learned potentials"}, "values": {"filled_shells": {"Ba 5p": {"electrons_per_atom": 6.0, "centre_eV": -13.28, "lower_mark_eV": -13.5, "upper_mark_eV": -12.7}, "Ce 5d": {"electrons_per_atom": 2.1, "centre_eV": null, "lower_mark_eV": null, "upper_mark_eV": -0.9}, "Ce 4f": {"electrons_per_atom": 1.2, "centre_eV": -0.36, "lower_mark_eV": -1.7, "upper_mark_eV": 0.0}, "Cu 3d": {"electrons_per_atom": 9.8, "centre_eV": -2.26, "lower_mark_eV": -3.2, "upper_mark_eV": -1.0}, "Te 5s": {"electrons_per_atom": 1.8, "centre_eV": -10.62, "lower_mark_eV": -11.3, "upper_mark_eV": -9.0}, "Te 5p": {"electrons_per_atom": 4.9, "centre_eV": -2.2, "lower_mark_eV": -3.9, "upper_mark_eV": -0.6}}, "states_at_the_fermi_level_per_eV_per_atom": 0.72, "mean_states_per_eV_per_atom_in_ranges_from_the_fermi_level": {"−1.5 to 0 eV": 0.96, "−0.3 to 0 eV": 0.73, "0 to 0.3 eV": 0.33, "0 to 1.5 eV": 0.72}, "shares_at_the_fermi_level_percent": {"Ce 4f": 53, "Te 5p": 30, "Cu 3d": 11, "Ba 5d": 2, "Ce 5d": 2, "the rest": 2}, "states_at_the_fermi_level_per_eV_per_atom_of_its_element": {"Ba 5d": 0.09, "Ce 5d": 0.12, "Ce 4f": 3.82, "Cu 3d": 0.39, "Te 5s": 0.006, "Te 5p": 0.44}}, "ground_state": {"method": "r²SCAN+rVV10", "program": "our DFT code", "energy_above_hull_meV_per_atom": 11, "magnetic_order": "antiferromagnetic"}, "notes_on_the_results": {"notes": ["Part of Ce 5d lies far down, among the s bands, which pull its lower mark down to −9.3 eV, and can pull its centre too, which comes out at −2.89 eV, so neither is given as a value.", "Within 1.5 eV of the Fermi level the density of states, per eV and atom and averaged over about 0.1 eV, is highest (2.44) at +1.45 eV. Unaveraged, it is under 0.002, as in a gap or a very light band, from about +0.32 to +0.67 eV."]}, "run_times": {"this_property": ["Our DFT code, r²SCAN+rVV10 single point with density of states, 2 runs (20 atoms, 100 k-points, 560-point k-mesh for the density of states, spin-polarised): 21 to 32 min each on 16 vCPUs (Intel Xeon).", "Of these, the runs added for the analysis of the shells (methods run: r²SCAN+rVV10) used 5.6 vCPU-hours.", "Of these, the runs added for the analysis of the Fermi level (methods run: r²SCAN+rVV10) used 8.4 vCPU-hours.", "A calculation may also rest on runs that weren't added for it."]}}